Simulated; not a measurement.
{"formula": "Ba2Pt7O18", "space_group": "P-1", "property": "band gap", "method": {"name": "HSE06, without phonons or spin–orbit coupling", "program": "dft", "known_error": "We have no test on such magnets, and in our tests on 44 magnetic insulators of 3d metals HSE06 missed the measured gap by 0.7 eV on average."}, "notes": ["The least direct gap is taken within one spin.", "HSE06's band edges were sought on its k-mesh, at points where the ground state's bands lie at or near their edges, and where its own levels pointed to a narrower gap. So a place that symmetry doesn't fix is usually taken from those bands, and is only rough.", "HSE06 with spin–orbit coupling isn't set up here for magnets.", "Spin–orbit coupling, which is left out, may change this gap.", "Coordinates of k are in the reciprocal axes of the conventional cell.", "The remaining notes are on the crystal's structure and ground state.", "r²SCAN can choose the wrong magnetic order, or give one to a crystal that really has none."], "caution": "Some of these results are doubtful; see the notes after them.", "structure": {"cell": {"a": 6.786, "b": 7.109, "c": 7.531, "alpha": 92.39, "beta": 95.78, "gamma": 114.37}, "sites": [["Ba", "2i", 0.3174, 0.689, 0.121], ["Pt", "1a", 0, 0, 0], ["Pt", "2i", 0.174, 0.3796, 0.6958], ["Pt", "2i", 0.1873, 0.8724, 0.6798], ["Pt", "2i", 0.4019, 0.2861, 0.3867], ["O", "2i", 0.0821, 0.2808, 0.9282], ["O", "2i", 0.085, 0.5983, 0.7737], ["O", "2i", 0.0973, 0.1098, 0.2619], ["O", "2i", 0.1173, 0.7791, 0.4266], ["O", "2i", 0.2726, 0.9969, 0.9317], ["O", "2i", 0.2948, 0.1739, 0.6198], ["O", "2i", 0.3092, 0.511, 0.4763], ["O", "2i", 0.4725, 0.5606, 0.8164], ["O", "2i", 0.4946, 0.9238, 0.6729]], "relaxed_in": "r²SCAN", "starting_structure": "a guess, made by putting other elements into another crystal's structure, and relaxing or resizing it with learned potentials"}, "values": {"band_gap_eV": 0.68, "gap_type": "indirect", "valence_top_at": "near k = (0.27, 0.04, 0.19)", "conduction_bottom_at": "zone-boundary point k = (−0.5, 0.5, 0.5)", "least_direct_gap_eV": 0.72, "least_direct_gap_at": "zone-boundary point k = (0, 0, 0.5)", "band_gap_with_spin_orbit_eV": null, "sizes_of_the_largest_moments_within_atomic_spheres_μB": {"O": 0.54, "Pt": 0.3}}, "ground_state": {"method": "r²SCAN", "program": "dft", "energy_above_hull_meV_per_atom": 0, "band_gap_eV": 0.05, "band_gap_with_spin_orbit_eV": 0.0, "magnetic_order": "ferrimagnetic", "kind_of_order_is_decided_in_this_method": false}, "notes_on_the_results": {"notes": ["Both edges belong to the spin of the positive moments.", "HSE06 can hold up moments and open a false gap in a compound of a 4d or 5d metal that is really a metal, as many ruthenates and molybdates are.", "The remaining notes are on the crystal's structure and ground state.", "The magnetic order is undecided, since the lowest states are too close to rank with confidence."]}, "run_times": {"this_property": ["HSE06 single point with band energies, 2 runs (27 atoms, 3×3×3 k-mesh, spin-polarised): 3.8 min (bands at 7 k-points) and 10 min (bands at 12 k-points) on 16 vCPUs (AMD EPYC).", "PBEsol+U single point (27 atoms, 8 k-points, spin-polarised): 25 s on 4 vCPUs (AMD EPYC).", "HSE06 single point (27 atoms, 3×3×3 k-mesh, spin-polarised): 10 min on 16 vCPUs (AMD EPYC).", "Together these used 6.5 vCPU-hours."]}}